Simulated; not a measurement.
{"material": "P4/mmm TiAl(101) on Fm-3m ZrO₂(111)", "family": "metals on semiconductors and insulators", "design": {"substrate": "ZrO2 Fm-3m", "film": "TiAl", "fit": 1}, "method": "One abrupt interface between two stoichiometric slabs in vacuum, at 0 K, with the film strained to the substrate. Indices are on the axes of each space group's standard setting. Each crystal was relaxed beforehand in r²SCAN+rVV10 in VASP. The learned potential PET-MAD ranked its faces and endings, and with D3 chose the arrangement, and but for magnetic metals and some other magnets set the film's thinning and inner displacements and each slab's far face, which DFT holds as they are. r²SCAN+rVV10 in our DFT code (PAW, 480 eV, dipole correction) relaxed up to 6 Å on each side of the interface, and the same atoms of each slab alone, for up to three pairs of endings. The values are those of the pair with the highest work of separation less the cost of its two cuts, which is the potential's less what the bare slabs gain in DFT. Band edges are those of the unstrained bulk crystals in HSE06, plus any spin–orbit shift from r²SCAN in VASP, lined up by the atoms' potentials in each slab's middle, and followed to the interface along any field there.", "check_against_measurements": {"summary": "The barriers were compared with published measurements on 249 pairs, whatever face was measured and with a pair's two barriers related by its measured gap, and were 0.45 eV off for electrons and 0.53 for holes (root mean square), with the largest misses on wide gaps. Their differences between two substrates under one metal beat predicting none, though for electrons only narrowly without the gaps of over 5 eV, but those between two metals on one substrate didn't: they were 0.44 eV off against 0.38, though 70% of those measured at 0.2 eV or more had the right sign. The works were compared with those of 62 pairs, mostly from liquid drops on ceramics or glass and then raised by 28% (the median by which the solid metals' calculated surface energies exceed their liquids' measured surface tensions), and were 0.76 J/m² too high on average, most of all on nitrides, SiC and diamond, and their differences were worse than predicting none (1.04 against 0.54 J/m²). The dipole is unchecked. Where two metals' barriers were calculated to differ by 0.65 eV or more, the measured difference was typically a third of that, so a ranking of metals is the calculation's, and may not hold in real contacts. The 25 electron barriers that were calculated at 0.6 eV or less, with 1.5 eV or more for holes, were 0.5 eV too low on average. About a fifth of the library was added after this comparison: most of its magnets, ordered alloys and semimetals, every crystal of over 24 atoms, and those with Pr, Nd or a noble gas. Eleven electron barriers with those metals, seven of them Cr's, were then 0.77 eV off, or 0.43 without Cr on BN, which was 2.2 eV too low. Three more were stopped unfinished.", "properties": {"electron barrier": {"bar": "missed, with an error in a change of substrate of 0.63 eV, against a bar of 0.40 and 1.31 for predicting no change", "least_change_taken_as_resolved": "0.65 eV"}, "hole barrier": {"bar": "missed, with an error in a change of substrate of 0.80 eV, against a bar of 0.40 and 1.71 for predicting no change", "least_change_taken_as_resolved": "0.8 eV"}}, "failed": {"a barrier's change between two metals on one substrate": "an error of 0.44 eV, against a bar of 0.40 and 0.38 for predicting no change", "work of separation": "an error in a change of 1.04 J/m², against a bar of 0.45 and 0.54 for predicting no change"}}, "known_limit": "Against measurements of liquid metals on crystals with a gap, this method's works of separation did worse than predicting no change. They are those of ideal, clean faces, and can be many times the measured ones, above all on diamond, SiC and nitrides. Our DFT code often warns that a k-mesh, which is shifted off Γ, lacks the crystal's symmetry. For 107 bulk crystals with that warning, the HSE06 gaps were within 0.1 eV of VASP's. Its effect on the slabs is untested.", "warnings": ["Nothing tests how far the two crystals would react in time, or whether this interface could be grown. Other faces, endings or oxygen contents can give very different values."], "caution": "Some of these results are doubtful; see the notes after them.", "substrate": {"formula": "ZrO2", "space_group": "Fm-3m", "lattice_lengths_A": [5.081, 5.081, 5.081], "face": "(111)", "cells_in_the_ending": 1, "outer_planes_before_relaxing": "O, Zr at 0.7 Å, O at 1.5 Å, O at 2.9 Å", "on_the_relaxed_bare_face": "each element's outermost atom lies at a depth of 0.0 Å for O and 0.8 Å for Zr", "hse06_gap_eV": 5.0, "r2scan_rvv10_gap_without_spin_orbit_coupling_eV": 3.89, "spin_orbit_coupling_included": true, "bare_ionisation_energy_eV": 7.88, "bare_electron_affinity_eV": 2.89}, "film": {"formula": "TiAl", "space_group": "P4/mmm", "lattice_lengths_A": [2.806, 2.806, 4.061], "face": "(101)", "cells_in_the_ending": 1, "outer_planes_before_relaxing": "TiAl, TiAl at 2.3 Å", "on_the_relaxed_bare_face": "each element's outermost atom lies at a depth of 0.0 Å for Al and 0.2 Å for Ti", "note": "The lattice lengths are the unstrained crystal's, and the bare levels the strained film's.", "bare_work_function_eV": 4.44}, "fit": "6 cells of TiAl(101) on 7 of ZrO₂(111), with [1-3-1] along [2-31], in 78.2 Å² and 207 atoms; the film is strained by −2.2% and −3.7% in the plane and +1.2% along its normal", "values": {"electron_barrier_eV": 0.76, "hole_barrier_eV": 4.24, "work_of_separation_J_per_m2": 1.77, "shortest_distance_across_A": 1.86, "interface_dipole_eV": 0.8}, "standard_errors": {}, "definitions": {"electron_barrier_eV": "The substrate's conduction edge less the Fermi level.", "hole_barrier_eV": "The Fermi level less the substrate's valence edge.", "work_of_separation_J_per_m2": "The energy to part the interface into two relaxed slabs, with the film still strained.", "shortest_distance_across_A": "The shortest distance between an atom of the substrate and one of the film.", "interface_dipole_eV": "How far joining raises the film's levels against the substrate's, from where a common vacuum level puts them."}, "search": ["the learned potential PET-MAD, with D3's dispersion, relaxed 32 placings, and has a work of separation of 2.17 J/m² for this one", "ZrO₂ ends, before relaxing and in one cell of its face, in O, Zr at 0.7 Å, O at 1.5 Å, O at 2.9 Å", "TiAl ends, before relaxing and in one cell of its face, in TiAl, TiAl at 2.3 Å", "TiAl's (101) is (111) on the fcc-like axes that are often used for it"], "other_endings": [], "bonding": "shortest distance across 1.86 Å (Al–O, the film's atom first); contacts within 1.17 times their covalent radii and 0.7 Å of both atoms' shortest: Al–O 3.8 per nm² at 1.86–2.01 Å, Ti–O 11.5 per nm² at 1.99–2.34 Å, Al–Zr 5.1 per nm² at 2.85–3.43 Å", "structure": {"cell_A": [[-1.796, 9.334, 0.0], [-7.185, -6.223, 0.0], [0.0, 0.0, 44.8]], "symbols": "O Zr O O Zr O O Zr O O Zr O O Zr O O Zr O O Zr O O Zr O O Zr O O Zr O O Zr O O Zr O O Zr O O Zr O O Zr O O Zr O O Zr O O Zr O O Zr O O Zr O O Zr O O Zr O O Zr O O Zr O O Zr O O Zr O O Zr O O Zr O O Zr O O Zr O O Zr O O Zr O O Zr O O Zr O O Zr O O Zr O O Zr O O Zr O O Zr O O Zr O O Zr O O Zr O O Zr O O Zr O O Zr O O Zr O O Zr O O Zr O O Zr O Ti Al Ti Al Ti Al Ti Al Ti Al Ti Al Ti Al Ti Al Ti Al Ti Al Ti Al Ti Al Ti Al Ti Al Ti Al Ti Al Ti Al Ti Al Ti Al Ti Al Ti Al Ti Al Ti Al Ti Al Ti Al Ti Al Ti Al Ti Al Ti Al Ti Al", "substrate_atoms": 147, "positions_from_the_learned_potential_A": [[-5.39, -1.04, 7.08], [-5.39, -3.12, 7.87], [-3.59, -2.08, 8.61], [-5.39, -3.11, 10.02], [-3.6, -2.08, 10.77], [-5.39, -1.04, 11.49], [-3.59, -2.07, 12.96], [-5.39, -1.04, 13.7], [-5.39, -3.11, 14.43], [-5.39, -1.04, 15.9], [-5.39, -3.11, 16.63], [-3.59, -2.07, 17.36], [-5.39, -3.11, 18.83], [-3.59, -2.07, 19.56], [-5.39, -1.04, 20.3], [-3.58, -2.0, 21.71], [-5.37, -1.04, 22.41], [-5.02, -2.91, 23.47], [-6.82, -1.85, 25.28], [-5.33, -3.28, 25.55], [-3.91, -1.82, 25.91], [-7.18, 2.07, 7.08], [-7.19, -0.01, 7.87], [-5.39, 1.04, 8.61], [-7.18, -0.0, 10.02], [-5.39, 1.03, 10.77], [-7.18, 2.07, 11.49], [-5.39, 1.04, 12.96], [-7.19, 2.07, 13.7], [-7.19, 0.0, 14.43], [-7.19, 2.07, 15.9], [-7.19, 0.0, 16.63], [-5.39, 1.04, 17.36], [-7.19, 0.0, 18.83], [-5.39, 1.04, 19.56], [-7.19, 2.07, 20.3], [-5.39, 1.03, 21.73], [-7.12, 2.09, 22.48], [-7.1, 0.06, 23.3], [-7.15, 2.27, 24.75], [-7.39, 0.12, 25.43], [-5.43, 0.64, 25.89], [-3.59, 2.07, 7.08], [-3.59, -0.01, 7.87], [-1.79, 1.04, 8.61], [-3.59, -0.0, 10.02], [-1.8, 1.03, 10.77], [-3.59, 2.07, 11.49], [-1.8, 1.04, 12.96], [-3.59, 2.07, 13.7], [-3.59, 0.0, 14.43], [-3.59, 2.07, 15.9], [-3.59, 0.0, 16.63], [-1.8, 1.04, 17.36], [-3.59, 0.0, 18.83], [-1.8, 1.04, 19.56], [-3.59, 2.07, 20.3], [-1.85, 0.98, 21.81], [-3.65, 2.08, 22.47], [-3.84, 0.1, 23.45], [-3.5, 2.38, 24.97], [-3.38, 0.21, 25.59], [-1.58, 1.13, 26.12], [-5.39, 5.19, 7.08], [-5.39, 3.1, 7.87], [-3.59, 4.15, 8.61], [-5.39, 3.11, 10.02], [-3.6, 4.15, 10.77], [-5.39, 5.18, 11.49], [-3.59, 4.15, 12.96], [-5.39, 5.19, 13.7], [-5.39, 3.11, 14.43], [-5.39, 5.19, 15.9], [-5.39, 3.11, 16.63], [-3.59, 4.15, 17.36], [-5.39, 3.11, 18.83], [-3.59, 4.15, 19.56], [-5.39, 5.19, 20.3], [-3.56, 4.18, 21.8], [-5.38, 5.2, 22.45], [-5.36, 3.1, 23.19], [-5.29, 4.93, 25.17], [-5.37, 2.9, 25.59], [-2.79, 5.19, 27.18], [-7.18, -4.15, 7.08], [-1.8, 9.33, 7.87], [-7.18, 4.15, 8.61], [-8.98, 3.11, 10.02], [-7.19, 4.15, 10.77], [-7.18, -4.15, 11.49], [-7.19, 4.15, 12.96], [-7.19, -4.15, 13.7], [-0.0, 0.0, 14.43], [-7.19, -4.15, 15.9], [-0.0, 0.0, 16.63], [-7.19, 4.15, 17.36], [-0.0, 0.0, 18.83], [-7.19, 4.15, 19.56], [-7.19, -4.15, 20.3], [-7.2, 4.23, 21.83], [-7.28, -4.24, 22.4], [-1.79, 9.26, 23.14], [-7.0, -4.22, 24.54], [-0.07, -0.02, 25.27], [-6.03, -5.19, 26.81], [-1.79, 5.19, 7.08], [-1.8, 3.1, 7.87], [-7.18, -2.08, 8.61], [-1.8, 3.11, 10.02], [-7.19, -2.08, 10.77], [-1.8, 5.18, 11.49], [-7.19, -2.07, 12.96], [-1.8, 5.19, 13.7], [-1.8, 3.11, 14.43], [-1.8, 5.19, 15.9], [-1.8, 3.11, 16.63], [-7.19, -2.07, 17.36], [-1.8, 3.11, 18.83], [-7.19, -2.07, 19.56], [-1.8, 5.19, 20.3], [-7.14, -2.1, 21.85], [-1.81, 5.17, 22.49], [-1.78, 3.05, 23.17], [-2.0, 5.16, 24.7], [-1.46, 3.17, 25.26], [-0.87, 3.23, 27.25], [-1.79, -1.04, 7.08], [-3.59, 6.21, 7.87], [-1.79, 7.26, 8.61], [-3.59, 6.22, 10.02], [-1.8, 7.26, 10.77], [-1.8, -1.04, 11.49], [-1.8, 7.26, 12.96], [-1.8, -1.04, 13.7], [-3.59, 6.22, 14.43], [-1.8, -1.04, 15.9], [-3.59, 6.22, 16.63], [-1.8, 7.26, 17.36], [-3.59, 6.22, 18.83], [-1.8, 7.26, 19.56], [-1.8, -1.04, 20.3], [-1.83, 7.18, 21.82], [-1.79, -1.13, 22.45], [-3.76, 6.24, 23.31], [-1.83, -0.98, 24.66], [-3.68, 6.39, 25.54], [-1.83, 7.41, 26.15], [-3.01, 6.62, 37.58], [-7.51, 0.91, 37.72], [-7.8, 2.48, 35.27], [-1.51, 6.11, 35.29], [-1.8, 7.67, 32.96], [-2.7, 5.08, 32.96], [-2.96, 6.64, 30.65], [-7.45, 0.93, 30.57], [-7.72, 2.49, 28.22], [-1.42, 6.15, 28.32], [-6.6, 3.51, 37.58], [-3.91, 4.02, 37.72], [-4.2, 5.59, 35.27], [-5.1, 3.0, 35.29], [-5.39, 4.56, 32.96], [-6.29, 1.97, 32.96], [-6.61, 3.55, 30.63], [-3.9, 4.04, 30.71], [-4.21, 5.57, 28.49], [-5.06, 3.01, 28.46], [-1.21, 4.55, 37.58], [-5.71, -1.17, 37.72], [-6.0, 0.4, 35.27], [-6.9, -2.19, 35.29], [-7.19, -0.62, 32.96], [-0.9, 3.0, 32.96], [-1.2, 4.56, 30.67], [-5.67, -1.13, 30.53], [-5.78, 0.51, 28.0], [-6.79, -2.07, 28.26], [-4.8, 1.43, 37.58], [-2.12, 1.94, 37.72], [-2.41, 3.51, 35.27], [-3.31, 0.92, 35.29], [-3.6, 2.49, 32.96], [-4.49, -0.11, 32.96], [-4.79, 1.45, 30.67], [-2.08, 1.95, 30.64], [-2.4, 3.58, 28.46], [-3.23, 0.92, 28.49], [-6.6, -3.75, 37.58], [-3.91, -3.24, 37.72], [-4.2, -1.67, 35.27], [-5.1, -4.26, 35.29], [-5.39, -2.7, 32.96], [-6.29, -5.29, 32.96], [-6.62, -3.73, 30.62], [-3.92, -3.18, 30.65], [-4.02, -1.74, 27.98], [-5.07, -4.23, 28.36], [-3.01, -0.64, 37.58], [-0.32, -0.13, 37.72], [-0.61, 1.44, 35.27], [-1.51, -1.15, 35.29], [-1.8, 0.41, 32.96], [-2.7, -2.18, 32.96], [-3.0, -0.66, 30.66], [-0.3, -0.11, 30.58], [-0.6, 1.45, 28.18], [-1.45, -1.14, 28.35]], "relaxed_positions_A": [[-5.39, -1.04, 7.08], [-5.39, -3.12, 7.87], [-3.59, -2.08, 8.61], [-5.39, -3.11, 10.02], [-3.6, -2.08, 10.77], [-5.39, -1.04, 11.49], [-3.59, -2.07, 12.96], [-5.39, -1.04, 13.7], [-5.39, -3.11, 14.43], [-5.39, -1.04, 15.9], [-5.39, -3.11, 16.63], [-3.59, -2.07, 17.36], [-5.39, -3.11, 18.83], [-3.59, -2.07, 19.56], [-5.39, -1.04, 20.3], [-3.59, -1.99, 21.7], [-5.38, -1.04, 22.4], [-5.14, -2.95, 23.38], [-6.82, -1.86, 25.2], [-5.34, -3.28, 25.55], [-3.92, -1.82, 25.84], [-7.18, 2.07, 7.08], [-7.19, -0.01, 7.87], [-5.39, 1.04, 8.61], [-7.18, -0.0, 10.02], [-5.39, 1.03, 10.77], [-7.18, 2.07, 11.49], [-5.39, 1.04, 12.96], [-7.19, 2.07, 13.7], [-7.19, 0.0, 14.43], [-7.19, 2.07, 15.9], [-7.19, 0.0, 16.63], [-5.39, 1.04, 17.36], [-7.19, 0.0, 18.83], [-5.39, 1.04, 19.56], [-7.19, 2.07, 20.3], [-5.39, 1.02, 21.68], [-7.13, 2.1, 22.5], [-7.11, 0.08, 23.29], [-7.13, 2.32, 24.74], [-7.36, 0.11, 25.4], [-5.43, 0.69, 25.9], [-3.59, 2.07, 7.08], [-3.59, -0.01, 7.87], [-1.79, 1.04, 8.61], [-3.59, -0.0, 10.02], [-1.8, 1.03, 10.77], [-3.59, 2.07, 11.49], [-1.8, 1.04, 12.96], [-3.59, 2.07, 13.7], [-3.59, 0.0, 14.43], [-3.59, 2.07, 15.9], [-3.59, 0.0, 16.63], [-1.8, 1.04, 17.36], [-3.59, 0.0, 18.83], [-1.8, 1.04, 19.56], [-3.59, 2.07, 20.3], [-1.84, 0.97, 21.79], [-3.64, 2.06, 22.53], [-3.88, 0.1, 23.44], [-3.55, 2.38, 24.9], [-3.4, 0.22, 25.61], [-1.59, 1.17, 26.14], [-5.39, 5.19, 7.08], [-5.39, 3.1, 7.87], [-3.59, 4.15, 8.61], [-5.39, 3.11, 10.02], [-3.6, 4.15, 10.77], [-5.39, 5.18, 11.49], [-3.59, 4.15, 12.96], [-5.39, 5.19, 13.7], [-5.39, 3.11, 14.43], [-5.39, 5.19, 15.9], [-5.39, 3.11, 16.63], [-3.59, 4.15, 17.36], [-5.39, 3.11, 18.83], [-3.59, 4.15, 19.56], [-5.39, 5.19, 20.3], [-3.55, 4.18, 21.8], [-5.39, 5.18, 22.57], [-5.37, 3.08, 23.1], [-5.36, 4.93, 24.92], [-5.39, 2.92, 25.68], [-2.64, 5.2, 27.17], [-7.18, -4.15, 7.08], [-1.8, 9.33, 7.87], [-7.18, 4.15, 8.61], [-8.98, 3.11, 10.02], [-7.19, 4.15, 10.77], [-7.18, -4.15, 11.49], [-7.19, 4.15, 12.96], [-7.19, -4.15, 13.7], [0.0, 0.0, 14.43], [-7.19, -4.15, 15.9], [0.0, 0.0, 16.63], [-7.19, 4.15, 17.36], [0.0, 0.0, 18.83], [-7.19, 4.15, 19.56], [-7.19, -4.15, 20.3], [-7.2, 4.22, 21.79], [-7.23, -4.22, 22.44], [-1.79, 9.25, 23.15], [-7.0, -4.27, 24.57], [-0.07, -0.04, 25.36], [-5.88, -5.15, 26.81], [-1.79, 5.19, 7.08], [-1.8, 3.1, 7.87], [-7.18, -2.08, 8.61], [-1.8, 3.11, 10.02], [-7.19, -2.08, 10.77], [-1.8, 5.18, 11.49], [-7.19, -2.07, 12.96], [-1.8, 5.19, 13.7], [-1.8, 3.11, 14.43], [-1.8, 5.19, 15.9], [-1.8, 3.11, 16.63], [-7.19, -2.07, 17.36], [-1.8, 3.11, 18.83], [-7.19, -2.07, 19.56], [-1.8, 5.19, 20.3], [-7.17, -2.08, 21.8], [-1.84, 5.16, 22.53], [-1.75, 3.01, 23.17], [-2.04, 5.08, 24.65], [-1.47, 3.17, 25.28], [-0.72, 3.24, 27.22], [-1.79, -1.04, 7.08], [-3.59, 6.21, 7.87], [-1.79, 7.26, 8.61], [-3.59, 6.22, 10.02], [-1.8, 7.26, 10.77], [-1.8, -1.04, 11.49], [-1.8, 7.26, 12.96], [-1.8, -1.04, 13.7], [-3.59, 6.22, 14.43], [-1.8, -1.04, 15.9], [-3.59, 6.22, 16.63], [-1.8, 7.26, 17.36], [-3.59, 6.22, 18.83], [-1.8, 7.26, 19.56], [-1.8, -1.04, 20.3], [-1.83, 7.18, 21.79], [-1.78, -1.11, 22.49], [-3.73, 6.27, 23.28], [-1.87, -0.9, 24.64], [-3.72, 6.38, 25.58], [-1.87, 7.29, 25.81], [-2.89, 6.62, 37.62], [-7.39, 0.91, 37.76], [-7.68, 2.48, 35.31], [-1.39, 6.11, 35.33], [-1.68, 7.68, 33.0], [-2.58, 5.08, 33.0], [-2.82, 6.65, 30.66], [-7.32, 0.95, 30.61], [-7.65, 2.55, 28.34], [-1.34, 6.16, 28.33], [-6.48, 3.51, 37.62], [-3.8, 4.02, 37.76], [-4.08, 5.59, 35.31], [-4.98, 3.0, 35.33], [-5.27, 4.56, 33.0], [-6.17, 1.97, 33.0], [-6.48, 3.58, 30.67], [-3.77, 4.05, 30.71], [-4.08, 5.59, 28.5], [-4.95, 3.01, 28.49], [-1.09, 4.55, 37.62], [-5.59, -1.16, 37.76], [-5.88, 0.41, 35.31], [-6.78, -2.18, 35.33], [-7.07, -0.62, 33.0], [-0.78, 3.01, 33.0], [-1.07, 4.56, 30.67], [-5.55, -1.13, 30.57], [-5.77, 0.51, 28.0], [-6.69, -2.09, 28.3], [-4.68, 1.44, 37.62], [-2.0, 1.95, 37.76], [-2.29, 3.52, 35.31], [-3.19, 0.93, 35.33], [-3.48, 2.49, 33.0], [-4.37, -0.1, 33.0], [-4.66, 1.46, 30.72], [-1.98, 1.95, 30.65], [-2.3, 3.56, 28.45], [-3.19, 0.91, 28.51], [-6.48, -3.75, 37.62], [-3.8, -3.24, 37.76], [-4.08, -1.67, 35.31], [-4.98, -4.26, 35.33], [-5.27, -2.69, 33.0], [-6.17, -5.29, 33.0], [-6.51, -3.74, 30.64], [-3.79, -3.17, 30.66], [-3.95, -1.74, 27.93], [-4.95, -4.23, 28.34], [-2.89, -0.64, 37.62], [-0.2, -0.13, 37.76], [-0.49, 1.44, 35.31], [-1.39, -1.15, 35.33], [-1.68, 0.42, 33.0], [-2.58, -2.18, 33.0], [-2.85, -0.65, 30.68], [-0.18, -0.1, 30.63], [-0.56, 1.44, 28.17], [-1.37, -1.13, 28.34]], "largest_force_eV_per_A": 0.057}, "notes_on_the_results": {"warnings": ["The joined cell has rearranged, moving an atom of O in ZrO₂ by 1.7 Å, and another search could end elsewhere.", "The crystals have begun to react or mix, and the values include that. These atoms have lost at least half of their shortest bonds to their own crystal, and are bonded to the other: 1 O of ZrO₂ (from Zr to Ti) and 1 O of ZrO₂ (from Zr to Al)."]}, "run_times": ["structure search with the learned potential PET-MAD and D3 (207 atoms): 799 s on 16 vCPUs (AMD EPYC).", "r²SCAN+rVV10 potentials and edges of a bulk crystal in our DFT code (3 atoms): 3 s on 16 vCPUs (AMD EPYC).", "HSE06 band edges of a bulk crystal in our DFT code (3 atoms): 7 s on 16 vCPUs (Intel Xeon).", "r²SCAN+rVV10 relaxation of a slab in our DFT code, 3 runs (60 to 207 atoms): 43 to 986 s each on 16 vCPUs (AMD EPYC).", "r²SCAN+rVV10 single point of a slab in our DFT code (207 atoms): 196 s on 60 vCPUs (AMD EPYC).", "r²SCAN+rVV10 single point of a slab in our DFT code, 2 runs (60 to 147 atoms): 41 to 194 s each on 16 vCPUs (AMD EPYC)."]}